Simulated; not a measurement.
{"subject": "Diffusion of P in place of Ni, with one Ni vacancy, along the Σ9 (221)[1-10] symmetric tilt boundary of NiAl (CsCl type)", "series": ["Vacancies, alone or with a guest, diffusing along the Σ9 (221)[1-10] symmetric tilt boundary of NiAl (CsCl type), in which the moving element changes", "Diffusion of P in place of Ni, with one Ni vacancy, along grain boundaries of NiAl (CsCl type), in which the boundary changes"], "method": "Plane-wave PAW r²SCAN, at a cutoff of 480 eV, with no spin–orbit coupling, zero-point energy, tunnelling or entropy. The periodic cell has 168 sites and one defect, 8.6 Å from its images. Its size is fixed, as are the atoms at its second boundary, 13.9 Å away. The perfect crystal's cell has 128 sites, and meshes that are about as dense. A learned potential proposed the defect's forms and the hops between them, some of several atoms at once, within about 4.5 Å of the boundary. An optimiser of ours then relaxed on r²SCAN's forces the forms that might be lowest, and the forms and saddles of the lowest routes, aiming at 0.03 eV/Å, on 5 k-points and with a Gaussian smearing of 0.25 eV. Those runs had no spin. It passed by those of the host's hops that the potential, corrected by the case's DFT results, put about 0.3 eV or more under their route's top. Hops in which atoms pass from site to site in a ring round the cell, or that take an antisite about half its width from the rest of the defect, were left out. Each relaxed hop was traced from end to end, in steps that move no atom by more than about 1 Å, so a short one may have no points but its ends and its top. No frequencies were calculated. Each energy is a single point on 30 k-points, with a search for lower electronic states, extrapolated from a smearing of 0.15 eV. There the program solves a few k-points and interpolates to the rest, and the search's trials take a coarser mesh. The other methods are such single points on r²SCAN's deciding structures, on 30 k-points, scaled to their own volume of NiAl: PBEsol (360 eV, lengths × 0.9993) and RPBE (360 eV, lengths × 1.0186). Lengths, charges and moments are r²SCAN's. A route is a chain of hops that carries P on without end, at least partly along the named direction, and its migration barrier is its highest point over that defect's lowest form. A guest and its vacancy or extra atom travel together, within about half the cell's width, so routes on which they part are left out. Of the host's atoms only Ni was sent from site to site, so forms and routes with antisites weren't sought, though any that turned up count. They could raise or lower the barrier. Each migration barrier counts from the lowest state in its own cell, so where the boundary binds the mover it can have a higher one than the crystal and still carry more.", "known_errors": "In random cases without a gap, a second search, twice as hard and on another potential, changed the easiest direction's value by 0.03 eV on average (2% of the mean value), and by over 0.1 eV in 4 of 32, and the other direction's by 0.02 eV on average (1% of the mean value), and by over 0.1 eV in 3 of 32. In tests, mostly of metals' grain boundaries, a new search in a cell of about twice the area changed the easiest direction's value by 0.15 eV on average (8% of the mean value), and by over 0.1 eV in 7 of 12, and the other direction's by 0.13 eV on average (6% of the mean value), and by over 0.1 eV in 3 of 11. One ordered boundary or interface at 0 K isn't a real one, which is more disordered and has many routes. ", "lab_check": "Too few measurements could be compared to pass or fail our migration barriers in conducting compounds. The mean error of r²SCAN was 1.56 eV for 3 loosely measured activation energies of guests in films of TiN (205% of their size, with all of ours too high). Such measurements disagree widely, and a film may have open gaps between its grains.", "clean_boundary": {"method": "r²SCAN", "crystal": "CsCl type", "sigma": 9, "disorientation_deg": 38.94, "energy_J_m2": 1.198, "excess_volume_A": 0.5, "roomiest_hole_radius_A": 2.11, "roomiest_hole_radius_in_the_bulk_A": 1.6, "repeat_in_coincidence_cells": 1, "found_by": "A search of 5,180 trials on interatomic potentials, ranked by the learned PET-MAD, varied the grains' slide, the boundary's number of atoms and its repeat, at the crystal's composition. r²SCAN relaxed the lowest candidates, and this is the lowest of those that ended soundly, or the simplest that ties with it. Another form lies within 3% of its energy."}, "doubts": ["At the boundary a lone Ni vacancy's lowest route passes through antisites in r²SCAN. Those weren't sought systematically beside the guest, so the guest's barrier may be too high, and its values don't compare with that vacancy's.", "Some of these results are doubtful; see the notes after them."], "in_the_perfect_crystal": [{"defect": "P in place of Ni, with one Ni vacancy", "searched": {"PET-MAD": {"starts": 20, "forms": 11, "paths": 55}, "r²SCAN": {"forms": 5, "paths": 3}}, "forms": [{"form": "A", "P": {"neighbours_A": {"Al": [2.49, 2.49, 2.5, 2.5, 2.59, 2.59, 2.6, 2.6], "Ni": [2.86, 2.87, 2.88, 2.89, 3.11]}, "next_atom_beyond_those_A": 3.97, "Voronoi_volume_A3": 12.9, "from_the_nearest_Ni_site_A": 0.13, "Bader_charge_e": -2.21}, "emptiest_Ni_site_before_it_was_emptied": {"neighbours_A": {"Al": [2.48, 2.48, 2.48, 2.48, 2.48, 2.48, 2.48, 2.48], "Ni": [2.86, 2.86, 2.86, 2.86, 2.86, 2.86]}, "next_atom_beyond_those_A": 4.05, "Voronoi_volume_A3": 11.7}, "nearest_atom_to_that_site_now_A": 2.43, "P_to_that_A": 2.73, "over_the_lowest_form_eV": {"r²SCAN": 0.0}}, {"form": "B", "P": {"neighbours_A": {"Al": [2.5, 2.5, 2.51, 2.51, 2.63, 2.64, 2.64, 2.8], "Ni": [2.57, 2.58, 2.59, 3.16, 3.17, 3.17]}, "next_atom_beyond_those_A": 3.78, "Voronoi_volume_A3": 12.6, "from_the_nearest_Ni_site_A": 0.36}, "emptiest_Ni_site_before_it_was_emptied": {"neighbours_A": {"Al": [2.48, 2.48, 2.48, 2.48, 2.48, 2.48, 2.48, 2.48], "Ni": [2.86, 2.86, 2.86, 2.86, 2.86, 2.86]}, "next_atom_beyond_those_A": 4.05, "Voronoi_volume_A3": 11.7}, "nearest_atom_to_that_site_now_A": 2.1, "P_to_that_A": 4.6, "over_the_lowest_form_eV": {"r²SCAN": 0.01}}, {"form": "C", "P": {"neighbours_A": {"Ni": [2.25, 2.34, 2.34, 2.36, 2.38, 2.38], "Al": [2.59, 2.72, 2.72, 2.86]}, "next_atom_beyond_those_A": 3.01, "Voronoi_volume_A3": 12.0, "from_the_nearest_Ni_site_A": 2.25, "Bader_charge_e": -0.83}, "antisites": ["Al on Ni, 4.0 Å from the empty site", "P on Al, 2.5 Å from the empty site"], "element_of_the_empty_site": "Ni", "emptiest_Ni_site_before_it_was_emptied": {"neighbours_A": {"Al": [2.48, 2.48, 2.48, 2.48, 2.48, 2.48, 2.48, 2.48], "Ni": [2.86, 2.86, 2.86, 2.86, 2.86, 2.86]}, "next_atom_beyond_those_A": 4.05, "Voronoi_volume_A3": 11.7}, "nearest_atom_to_that_site_now_A": 0.13, "P_to_that_A": 2.71, "host_atoms_well_off_their_sites": 1, "over_the_lowest_form_eV": {"r²SCAN": 0.39}}, {"form": "D", "P": {"neighbours_A": {"Ni": [2.23, 2.29, 2.32, 2.32, 2.33, 2.34]}, "next_atom_beyond_those_A": 2.67, "Voronoi_volume_A3": 11.9, "from_the_nearest_Ni_site_A": 2.23, "Bader_charge_e": -0.77}, "antisites": ["Al on Ni, 2.9 Å from the empty site", "P on Al, 2.5 Å from the empty site"], "element_of_the_empty_site": "Ni", "emptiest_Ni_site_before_it_was_emptied": {"neighbours_A": {"Al": [2.48, 2.48, 2.48, 2.48, 2.48, 2.48, 2.48, 2.48], "Ni": [2.86, 2.86, 2.86, 2.86, 2.86, 2.86]}, "next_atom_beyond_those_A": 4.05, "Voronoi_volume_A3": 11.7}, "nearest_atom_to_that_site_now_A": 0.08, "P_to_that_A": 2.73, "host_atoms_well_off_their_sites": 1, "over_the_lowest_form_eV": {"r²SCAN": 0.63}}], "main_hops": [{"hop": 1, "between_forms": ["A", "A"], "atoms_that_move_A": [["P", 2.6]], "P_at_the_top": {"neighbours_A": {"Al": [2.26, 2.26, 2.26, 2.27]}, "next_atom_beyond_those_A": 3.27, "Voronoi_volume_A3": 15.8, "Bader_charge_e": -2.0}, "top_over_its_two_ends_eV": {"r²SCAN": [1.76, 1.76]}, "top_over_the_lowest_form_eV": {"r²SCAN": 1.76}}, {"hop": 2, "between_forms": ["C", "D"], "atoms_that_move_A": [["Ni", 2.77]], "Ni_at_the_top": {"neighbours_A": {"P": [2.04], "Al": [2.28, 2.32, 2.57, 2.66], "Ni": [2.66, 2.75, 2.78]}, "next_atom_beyond_those_A": 3.1, "Voronoi_volume_A3": 14.5}, "top_over_its_two_ends_eV": {"r²SCAN": [1.59, 1.36]}, "top_over_the_lowest_form_eV": {"r²SCAN": 1.99}}], "lowest_route_in_any_direction": {"hops_in_a_repeat": 9, "repeat_A": 2.86, "highest_hop": 2, "migration_barrier_eV": {"r²SCAN": 1.99, "PBEsol": 1.95, "RPBE": 1.82}}}], "at_the_boundary": [{"defect": "P in place of Ni, with one Ni vacancy", "searched": {"PET-MAD": {"starts": 112, "forms": 173, "paths": 658}, "r²SCAN": {"forms": 33, "paths": 16, "further_tops_looked_at": 6}}, "forms": [{"form": "A", "P": {"height_A": 1.88, "neighbours_A": {"Ni": [2.25, 2.32, 2.32], "Al": [2.6, 2.61, 2.62, 2.62, 2.67, 2.67]}, "next_atom_beyond_those_A": 3.3, "Voronoi_volume_A3": 13.6, "from_the_nearest_Ni_site_A": 0.54, "Bader_charge_e": -1.55}, "emptiest_Ni_site_before_it_was_emptied": {"height_A": 3.7, "neighbours_A": {"Ni": [2.4, 2.78, 2.78, 2.89, 2.9, 3.09, 3.09], "Al": [2.41, 2.43, 2.46, 2.46, 2.5, 2.5, 2.52]}, "next_atom_beyond_those_A": 3.97, "Voronoi_volume_A3": 11.6}, "nearest_atom_to_that_site_now_A": 1.87, "P_to_that_A": 1.87, "over_the_lowest_form_eV": {"r²SCAN": 0.0}}, {"form": "B", "P": {"height_A": 1.52, "neighbours_A": {"Ni": [2.26, 2.43, 2.43], "Al": [2.53, 2.57, 2.63, 2.63, 2.86, 2.89, 2.89]}, "next_atom_beyond_those_A": 3.66, "Voronoi_volume_A3": 14.3, "from_the_nearest_Ni_site_A": 0.24, "Bader_charge_e": -1.58}, "emptiest_Ni_site_before_it_was_emptied": {"height_A": 3.66, "neighbours_A": {"Al": [2.37, 2.43, 2.49, 2.49, 2.49, 2.5, 2.5], "Ni": [2.43]}, "next_atom_beyond_those_A": 2.76, "Voronoi_volume_A3": 11.7}, "nearest_atom_to_that_site_now_A": 2.21, "P_to_that_A": 2.21, "over_the_lowest_form_eV": {"r²SCAN": 0.03}}, {"form": "C", "P": {"height_A": 1.33, "neighbours_A": {"Ni": [2.2, 2.3, 2.49, 2.49], "Al": [2.5, 2.52, 2.72, 2.72, 2.77, 2.77]}, "next_atom_beyond_those_A": 3.03, "Voronoi_volume_A3": 12.7, "from_the_nearest_Ni_site_A": 0.12, "Bader_charge_e": -1.55}, "emptiest_Ni_site_before_it_was_emptied": {"height_A": 3.7, "neighbours_A": {"Ni": [2.4, 2.78, 2.78, 2.89, 2.9, 3.09, 3.09], "Al": [2.41, 2.43, 2.46, 2.46, 2.5, 2.5, 2.52]}, "next_atom_beyond_those_A": 3.97, "Voronoi_volume_A3": 11.6}, "nearest_atom_to_that_site_now_A": 2.07, "P_to_that_A": 5.9, "over_the_lowest_form_eV": {"r²SCAN": 0.05}}, {"form": "D", "P": {"height_A": 1.37, "neighbours_A": {"Ni": [2.19, 2.31, 2.49, 2.51], "Al": [2.47, 2.52, 2.7, 2.74, 2.78, 2.81]}, "next_atom_beyond_those_A": 3.01, "Voronoi_volume_A3": 12.6, "from_the_nearest_Ni_site_A": 0.13, "Bader_charge_e": -1.57}, "emptiest_Ni_site_before_it_was_emptied": {"height_A": 3.66, "neighbours_A": {"Al": [2.37, 2.43, 2.49, 2.49, 2.49, 2.5, 2.5], "Ni": [2.43]}, "next_atom_beyond_those_A": 2.76, "Voronoi_volume_A3": 11.7}, "nearest_atom_to_that_site_now_A": 2.21, "P_to_that_A": 4.71, "over_the_lowest_form_eV": {"r²SCAN": 0.09}}, {"form": "E", "P": {"height_A": 1.32, "neighbours_A": {"Ni": [2.2, 2.29, 2.49, 2.5], "Al": [2.55, 2.55, 2.72, 2.72, 2.73, 2.73]}, "next_atom_beyond_those_A": 3.05, "Voronoi_volume_A3": 12.7, "from_the_nearest_Ni_site_A": 0.15, "Bader_charge_e": -1.53}, "emptiest_Ni_site_before_it_was_emptied": {"height_A": 1.39, "neighbours_A": {"Al": [2.37, 2.37, 2.39, 2.62, 2.64, 2.64, 2.83], "Ni": [2.4, 2.48, 2.59, 2.59, 2.79]}, "next_atom_beyond_those_A": 3.91, "Voronoi_volume_A3": 11.5}, "nearest_atom_to_that_site_now_A": 2.1, "P_to_that_A": 4.6, "over_the_lowest_form_eV": {"r²SCAN": 0.3}}, {"form": "F", "P": {"height_A": 1.37, "neighbours_A": {"Ni": [2.22, 2.32, 2.47], "Al": [2.48, 2.54, 2.65, 2.68, 2.73, 2.81]}, "next_atom_beyond_those_A": 2.98, "Voronoi_volume_A3": 13.6, "from_the_nearest_Ni_site_A": 0.12, "Bader_charge_e": -1.74}, "emptiest_Ni_site_before_it_was_emptied": {"height_A": 1.35, "neighbours_A": {"Al": [2.42, 2.42, 2.44, 2.46, 2.57, 2.57, 2.67, 2.69], "Ni": [2.62, 2.62, 2.7, 2.79]}, "next_atom_beyond_those_A": 3.28, "Voronoi_volume_A3": 11.9}, "nearest_atom_to_that_site_now_A": 2.33, "P_to_that_A": 2.65, "over_the_lowest_form_eV": {"r²SCAN": 0.57}}, {"form": "G", "P": {"height_A": 1.38, "neighbours_A": {"Ni": [2.2, 2.29, 2.47, 2.52], "Al": [2.51, 2.51, 2.67, 2.67, 2.77]}, "next_atom_beyond_those_A": 2.83, "Voronoi_volume_A3": 12.5, "from_the_nearest_Ni_site_A": 0.13, "Bader_charge_e": -1.59}, "emptiest_Ni_site_before_it_was_emptied": {"height_A": 1.28, "neighbours_A": {"Al": [2.34, 2.39, 2.56, 2.56, 2.58, 2.58, 2.79], "Ni": [2.43, 2.55, 2.62, 2.62]}, "next_atom_beyond_those_A": 3.68, "Voronoi_volume_A3": 12.0}, "nearest_atom_to_that_site_now_A": 2.17, "P_to_that_A": 3.99, "over_the_lowest_form_eV": {"r²SCAN": 1.06}}, {"form": "H", "P": {"height_A": 1.14, "neighbours_A": {"Al": [2.37, 2.38, 2.48, 2.57, 2.57], "Ni": [2.37, 2.37, 2.5, 2.51, 2.51]}, "next_atom_beyond_those_A": 3.04, "Voronoi_volume_A3": 11.4, "from_the_nearest_Ni_site_A": 2.57}, "emptiest_Ni_site_before_it_was_emptied": {"height_A": 3.66, "neighbours_A": {"Al": [2.37, 2.43, 2.49, 2.49, 2.49, 2.5, 2.5], "Ni": [2.43]}, "next_atom_beyond_those_A": 2.76, "Voronoi_volume_A3": 11.7}, "nearest_atom_to_that_site_now_A": 2.22, "P_to_that_A": 3.86, "over_the_lowest_form_eV": {"r²SCAN": 1.3}}, {"form": "I", "P": {"height_A": 0.53, "neighbours_A": {"Ni": [2.2, 2.34, 2.54, 2.54], "Al": [2.35, 2.56, 2.56]}, "next_atom_beyond_those_A": 3.0, "Voronoi_volume_A3": 14.6, "from_the_nearest_Ni_site_A": 2.23}, "antisites": ["P on Al, 2.5 Å from the empty site"], "atoms_between_sites": ["Al"], "element_of_the_empty_site": "Ni", "emptiest_Ni_site_before_it_was_emptied": {"height_A": 1.35, "neighbours_A": {"Al": [2.42, 2.42, 2.44, 2.46, 2.57, 2.57, 2.67, 2.69], "Ni": [2.62, 2.62, 2.7, 2.79]}, "next_atom_beyond_those_A": 3.28, "Voronoi_volume_A3": 11.9}, "nearest_atom_to_that_site_now_A": 2.23, "P_to_that_A": 2.4, "host_atoms_well_off_their_sites": 1, "over_the_lowest_form_eV": {"r²SCAN": 1.93}}, {"form": "J", "P": {"height_A": 0.53, "neighbours_A": {"Al": [2.28, 2.39, 2.47, 2.53], "Ni": [2.3, 2.38, 2.51]}, "next_atom_beyond_those_A": 2.86, "Voronoi_volume_A3": 13.1, "from_the_nearest_Ni_site_A": 2.25, "Bader_charge_e": -1.91}, "emptiest_Ni_site_before_it_was_emptied": {"height_A": 1.28, "neighbours_A": {"Al": [2.34, 2.39, 2.56, 2.56, 2.58, 2.58, 2.79], "Ni": [2.43, 2.55, 2.62, 2.62]}, "next_atom_beyond_those_A": 3.68, "Voronoi_volume_A3": 12.0}, "nearest_atom_to_that_site_now_A": 2.2, "P_to_that_A": 2.66, "host_atoms_well_off_their_sites": 1, "over_the_lowest_form_eV": {"r²SCAN": 2.04}}, {"form": "K", "P": {"height_A": 0.73, "neighbours_A": {"Ni": [2.17, 2.26, 2.47, 2.5], "Al": [2.35, 2.42, 2.61]}, "next_atom_beyond_those_A": 2.92, "Voronoi_volume_A3": 13.7, "from_the_nearest_Ni_site_A": 2.08}, "antisites": ["P on Al, 2.6 Å from the empty site"], "atoms_between_sites": ["Al"], "element_of_the_empty_site": "Ni", "emptiest_Ni_site_before_it_was_emptied": {"height_A": 1.28, "neighbours_A": {"Al": [2.34, 2.39, 2.56, 2.56, 2.58, 2.58, 2.79], "Ni": [2.43, 2.55, 2.62, 2.62]}, "next_atom_beyond_those_A": 3.68, "Voronoi_volume_A3": 12.0}, "nearest_atom_to_that_site_now_A": 2.22, "P_to_that_A": 3.14, "host_atoms_well_off_their_sites": 1, "over_the_lowest_form_eV": {"r²SCAN": 2.21}}], "main_hops": [{"hop": 1, "between_forms": ["D", "H"], "atoms_that_move_A": [["P", 2.55], ["Ni", 2.24]], "P_at_the_top": {"height_A": 1.28, "neighbours_A": {"Ni": [2.07, 2.26, 2.36], "Al": [2.3, 2.33, 2.4]}, "next_atom_beyond_those_A": 2.94, "Voronoi_volume_A3": 12.5, "Bader_charge_e": -1.61}, "top_over_its_two_ends_eV": {"r²SCAN": [1.8, 0.59]}, "top_over_the_lowest_form_eV": {"r²SCAN": 1.89}}, {"hop": 2, "between_forms": ["F", "G"], "atoms_that_move_A": [["Ni", 2.58]], "Ni_at_the_top": {"height_A": 1.52, "neighbours_A": {"Al": [2.34, 2.36, 2.4, 2.48], "P": [2.35], "Ni": [2.48]}, "next_atom_beyond_those_A": 2.89, "Voronoi_volume_A3": 14.8}, "top_over_its_two_ends_eV": {"r²SCAN": [1.59, 1.09]}, "top_over_the_lowest_form_eV": {"r²SCAN": 2.15}}, {"hop": 3, "between_forms": ["J", "E"], "atoms_that_move_A": [["P", 2.56], ["Al", 1.19]], "P_at_the_top": {"height_A": 1.2, "neighbours_A": {"Al": [2.26, 2.27, 2.47, 2.65, 2.72], "Ni": [2.27, 2.46, 2.81]}, "next_atom_beyond_those_A": 3.03, "Voronoi_volume_A3": 13.6, "Bader_charge_e": -1.86}, "top_over_its_two_ends_eV": {"r²SCAN": [0.48, 2.23]}, "top_over_the_lowest_form_eV": {"r²SCAN": 2.52}}, {"hop": 4, "between_forms": ["one that isn't listed", "one that isn't listed"], "atoms_that_move_A": [["Ni", 2.51]], "Ni_at_the_top": {"height_A": 1.77, "neighbours_A": {"P": [2.07], "Al": [2.26, 2.33, 2.48]}, "next_atom_beyond_those_A": 2.81, "Voronoi_volume_A3": 15.9}, "top_over_the_lowest_form_eV": {"r²SCAN": 2.7}}, {"hop": 5, "between_forms": ["K", "I"], "atoms_that_move_A": [["Ni", 2.35]], "Ni_at_the_top": {"height_A": 1.41, "neighbours_A": {"P": [2.28], "Al": [2.4, 2.41, 2.43, 2.48], "Ni": [2.53, 2.66]}, "next_atom_beyond_those_A": 3.02, "Voronoi_volume_A3": 14.6}, "top_over_its_two_ends_eV": {"r²SCAN": [0.5, 0.77]}, "top_over_the_lowest_form_eV": {"r²SCAN": 2.7}}], "lowest_route_along_[1-10]": {"hops_in_a_repeat": 8, "repeat_A": {"[1-10]": 4.05, "[11-4]": 0.0}, "highest_hop": 2, "migration_barrier_eV": {"r²SCAN": 2.15, "PBEsol": 2.12, "RPBE": 1.82}}, "lowest_route_along_[11-4]": {"hops_in_a_repeat": 24, "repeat_A": {"[1-10]": 6.08, "[11-4]": 6.08}, "highest_hop": 5, "migration_barrier_eV": {"r²SCAN": 2.7, "PBEsol": 2.71, "RPBE": 2.34}}}], "result": {"in the perfect crystal": {"migration_barrier_eV": {"r²SCAN": 1.99, "PBEsol": 1.95, "RPBE": 1.82}}, "along [1-10]": {"migration_barrier_eV": {"r²SCAN": 2.15, "PBEsol": 2.12, "RPBE": 1.82}}, "along [11-4]": {"migration_barrier_eV": {"r²SCAN": 2.7, "PBEsol": 2.71, "RPBE": 2.34}}, "segregation_energy_eV_negative_if_bound": {"r²SCAN": -1.92, "PBEsol": -1.78, "RPBE": -1.61}, "easiest_top_over_the_lowest_state_in_the_perfect_crystal_eV": {"r²SCAN": 0.23, "PBEsol": 0.34, "RPBE": 0.21}, "easiest_direction_less_the_perfect_crystal_eV": {"r²SCAN": 0.17, "PBEsol": 0.17, "RPBE": 0.01}, "agreement": "In r²SCAN and PBEsol the migration barrier is higher along the boundary. In RPBE the difference is within 0.05 eV of zero. They span 0.16 eV, or 94% of the largest.", "with_the_segregation_energy_counted": {"about": "That difference plus the segregation energy is the change in the activation energy of the flux that this defect carries, while it's dilute and in equilibrium with the perfect crystal. A strongly bound one soon fills its sites, and then gains less. Another defect may carry more.", "easiest_direction_less_the_perfect_crystal_eV": {"r²SCAN": -1.75, "PBEsol": -1.61, "RPBE": -1.6}, "agreement": "The methods agree on the sign. In r²SCAN, PBEsol and RPBE that flux has a lower activation energy along the boundary. They span 0.15 eV, or 9% of the largest."}, "log10_rates": {"about": "The common logarithm of (kT/h) exp(−E/kT), per second, with that migration barrier as E. The prefactor is assumed, and entropies and correlation are left out, so it may be off by a few powers of ten. It's for a defect that is already there.", "at_100_C": {"easiest direction": {"r²SCAN": -16.1, "PBEsol": -15.7, "RPBE": -11.7, "spread": 4.4}, "perfect crystal": {"r²SCAN": -14.0, "PBEsol": -13.4, "RPBE": -11.7, "spread": 2.3}}, "at_400_C": {"easiest direction": {"r²SCAN": -2.9, "PBEsol": -2.7, "RPBE": -0.5, "spread": 2.4}, "perfect crystal": {"r²SCAN": -1.8, "PBEsol": -1.5, "RPBE": -0.5, "spread": 1.3}}}}, "structures": {"of": "P in place of Ni, with one Ni vacancy, at the boundary, relaxed in r²SCAN", "cell_A": [[6.075, 6.075, 0.0], [-6.075, 6.075, 0.0], [0.0, 0.0, 27.7289]], "boundary_at_z_A": 13.86, "symbols": "Al Al Al Al Al Al Al Al Al Ni Ni Ni Ni Ni Ni Ni Ni Ni Ni Ni Ni Al Al Al Al Al Al Al Al Al Al Al Al Al Al Al Al Al Al Al Al Al Al Al Al Al Al Al Al Al Al Al Al Al Al Al Al Al Al Al Al Al Al Al Al Al Al Al Al Al Al Al Al Al Al Al Al Al Al Al Al Al Al Al Al Al Al Al Al Al Al Al Al Al Al Al Ni Ni Ni Ni Ni Ni Ni Ni Ni Ni Ni Ni Ni Ni Ni Ni Ni Ni Ni Ni Ni Ni Ni Ni Ni Ni Ni Ni Ni Ni Ni Ni Ni Ni Ni Ni Ni Ni Ni Ni Ni Ni Ni Ni Ni Ni Ni Ni Ni Ni Ni Ni Ni Ni Ni Ni Ni Ni Ni Ni Ni Ni Ni Ni Ni Ni Ni Ni Ni Ni P", "lowest_form_A": [[2.02, 10.37, 0.31], [-0.0, 8.34, 27.45], [2.02, 6.4, 27.49], [4.05, 4.29, 0.31], [2.02, 2.27, 27.45], [4.05, 0.33, 27.49], [6.08, 10.37, 0.31], [4.05, 8.34, 27.45], [6.08, 6.4, 27.49], [2.02, 8.18, 1.28], [-0.0, 6.52, 1.34], [-0.0, 10.44, 26.16], [2.02, 12.04, 26.34], [4.05, 2.11, 1.28], [2.02, 0.44, 1.34], [2.02, 4.37, 26.16], [4.05, 5.97, 26.34], [6.08, 8.18, 1.28], [4.05, 6.52, 1.34], [4.05, 10.44, 26.16], [6.08, 12.04, 26.34], [0.0, 11.68, 2.29], [0.0, 8.82, 2.75], [0.0, 6.27, 4.02], [2.02, 9.62, 5.05], [2.02, 6.9, 5.95], [-0.0, 10.3, 6.91], [-0.0, 7.58, 7.9], [2.01, 10.97, 8.8], [2.0, 8.2, 9.75], [-0.0, 11.71, 10.86], [-0.0, 9.01, 11.66], [2.01, 9.82, 13.59], [-0.0, 11.79, 13.6], [-0.0, 7.76, 14.21], [2.03, 6.52, 16.14], [2.03, 9.38, 16.61], [2.02, 11.93, 17.87], [-0.0, 8.61, 18.9], [-0.0, 11.32, 19.81], [2.02, 7.95, 20.78], [2.02, 10.64, 21.7], [-0.0, 7.28, 22.66], [-0.0, 10.01, 23.64], [2.02, 6.56, 24.74], [2.02, 9.33, 25.51], [2.02, 5.59, 2.29], [2.03, 2.75, 2.74], [2.03, 0.21, 4.01], [4.06, 3.55, 5.04], [4.06, 0.83, 5.95], [2.03, 4.2, 6.93], [2.02, 1.55, 7.84], [4.07, 4.9, 8.8], [4.08, 2.13, 9.75], [2.16, 5.57, 10.78], [2.04, 2.82, 11.7], [4.06, 3.75, 13.58], [1.98, 5.66, 13.62], [2.07, 1.7, 14.18], [4.04, 0.45, 16.14], [4.04, 3.3, 16.61], [4.05, 5.86, 17.87], [2.02, 2.54, 18.9], [2.03, 5.25, 19.82], [4.05, 1.87, 20.78], [4.05, 4.56, 21.7], [2.02, 1.2, 22.66], [2.02, 3.94, 23.64], [4.05, 0.48, 24.74], [4.05, 3.26, 25.51], [4.05, 11.67, 2.29], [4.05, 8.82, 2.74], [4.05, 6.28, 4.01], [6.08, 9.62, 5.06], [6.07, 6.92, 5.97], [4.04, 10.28, 6.93], [4.06, 7.62, 7.84], [6.07, 11.04, 8.87], [6.07, 8.3, 9.81], [3.91, 11.64, 10.78], [4.03, 8.9, 11.7], [6.07, 9.7, 13.74], [4.09, 11.74, 13.62], [4.0, 7.77, 14.18], [6.07, 6.54, 16.14], [6.07, 9.36, 16.68], [6.07, 11.94, 17.9], [4.05, 8.61, 18.9], [4.05, 11.33, 19.82], [6.07, 7.94, 20.78], [6.07, 10.64, 21.71], [4.05, 7.27, 22.66], [4.05, 10.01, 23.64], [6.07, 6.56, 24.74], [6.08, 9.33, 25.52], [2.02, 10.29, 2.74], [2.02, 7.68, 3.66], [0.0, 10.93, 4.55], [0.0, 8.26, 5.44], [2.03, 11.65, 6.42], [1.99, 8.92, 7.4], [2.06, 6.23, 8.33], [-0.0, 9.68, 9.28], [1.99, 10.13, 11.1], [1.92, 7.68, 12.26], [-0.0, 9.98, 15.12], [2.01, 11.64, 15.22], [-0.0, 7.9, 16.61], [-0.0, 10.53, 17.49], [2.03, 7.32, 18.39], [2.02, 9.96, 19.3], [-0.0, 6.59, 20.28], [-0.0, 9.3, 21.26], [-0.0, 11.99, 22.22], [2.03, 8.59, 23.17], [2.02, 11.36, 24.03], [-0.0, 8.03, 24.96], [4.05, 4.22, 2.74], [4.05, 1.61, 3.66], [2.02, 4.83, 4.54], [2.03, 2.2, 5.44], [4.04, 5.57, 6.42], [4.08, 2.84, 7.4], [4.01, 0.16, 8.32], [2.01, 3.6, 9.34], [2.01, 0.88, 10.16], [4.08, 4.06, 11.1], [4.14, 1.6, 12.26], [2.06, 0.07, 12.46], [2.02, 3.9, 15.13], [4.06, 5.56, 15.22], [2.03, 1.82, 16.6], [2.02, 4.47, 17.51], [4.05, 1.25, 18.39], [4.05, 3.89, 19.3], [2.02, 0.51, 20.27], [2.02, 3.22, 21.27], [2.02, 5.92, 22.23], [4.05, 2.52, 23.17], [4.05, 5.29, 24.03], [2.02, 1.95, 24.96], [6.07, 10.28, 2.75], [6.08, 7.69, 3.67], [4.05, 10.9, 4.54], [4.04, 8.27, 5.44], [6.07, 11.64, 6.46], [6.07, 8.96, 7.44], [6.07, 6.26, 8.38], [4.06, 9.67, 9.34], [4.06, 6.95, 10.16], [6.07, 10.35, 11.27], [6.07, 7.78, 12.28], [4.01, 6.14, 12.46], [4.05, 9.98, 15.13], [6.07, 11.6, 15.33], [4.04, 7.9, 16.6], [4.05, 10.54, 17.51], [6.07, 7.32, 18.39], [6.07, 9.96, 19.32], [4.05, 6.59, 20.27], [4.05, 9.3, 21.27], [4.05, 12.0, 22.23], [6.07, 8.59, 23.17], [6.07, 11.36, 24.03], [4.05, 8.03, 24.96], [-0.0, 6.42, 11.98]], "top_of_the_easiest_route_A": [[2.02, 10.37, 0.31], [0.0, 8.34, 27.45], [2.02, 6.4, 27.49], [4.05, 4.29, 0.31], [2.02, 2.27, 27.45], [4.05, 0.33, 27.49], [6.08, 10.37, 0.31], [4.05, 8.34, 27.45], [6.08, 6.4, 27.49], [2.02, 8.18, 1.28], [0.0, 6.52, 1.34], [0.0, 10.44, 26.16], [2.02, 12.04, 26.34], [4.05, 2.11, 1.28], [2.02, 0.44, 1.34], [2.02, 4.37, 26.16], [4.05, 5.97, 26.34], [6.08, 8.18, 1.28], [4.05, 6.52, 1.34], [4.05, 10.44, 26.16], [6.08, 12.04, 26.34], [-0.0, 11.64, 2.27], [0.0, 8.79, 2.74], [-0.0, 6.23, 4.0], [2.02, 9.56, 5.02], [2.02, 6.84, 5.94], [-0.01, 10.22, 6.89], [-0.01, 7.53, 7.82], [2.01, 10.89, 8.72], [2.01, 8.15, 9.75], [-0.02, 11.64, 10.89], [-0.03, 8.82, 11.58], [2.07, 9.93, 13.31], [-0.04, 11.85, 13.64], [-0.07, 7.82, 14.1], [2.02, 6.64, 16.16], [2.1, 9.3, 17.11], [2.04, 12.0, 17.87], [0.0, 8.7, 18.9], [0.0, 11.39, 19.79], [2.03, 8.0, 20.8], [2.03, 10.7, 21.74], [0.0, 7.33, 22.66], [0.0, 10.05, 23.65], [2.03, 6.59, 24.76], [2.03, 9.36, 25.51], [2.02, 5.56, 2.27], [2.02, 2.72, 2.74], [2.02, 0.16, 3.99], [4.04, 3.49, 5.03], [4.05, 0.77, 5.94], [2.02, 4.14, 6.9], [2.02, 1.45, 7.81], [4.03, 4.82, 8.77], [4.04, 2.07, 9.78], [2.01, 5.53, 10.91], [2.01, 2.69, 11.59], [3.81, 3.87, 13.5], [1.99, 5.85, 13.68], [1.99, 1.75, 14.22], [3.99, 0.64, 16.11], [3.91, 3.39, 16.74], [4.05, 5.97, 17.88], [2.02, 2.63, 18.92], [2.03, 5.31, 19.87], [4.05, 1.94, 20.77], [4.05, 4.62, 21.71], [2.03, 1.25, 22.66], [2.03, 3.97, 23.65], [4.05, 0.51, 24.75], [4.05, 3.29, 25.51], [4.05, 11.64, 2.27], [4.05, 8.79, 2.74], [4.05, 6.23, 4.0], [6.07, 9.56, 5.03], [6.07, 6.84, 5.94], [4.04, 10.22, 6.89], [4.04, 7.53, 7.84], [6.07, 10.88, 8.76], [6.06, 8.14, 9.77], [4.04, 11.64, 10.88], [4.04, 8.82, 11.59], [6.23, 9.93, 13.52], [4.07, 11.79, 13.65], [4.02, 7.93, 14.17], [6.09, 6.77, 16.09], [6.1, 9.49, 16.67], [6.05, 12.08, 17.87], [4.07, 8.68, 18.92], [4.05, 11.41, 19.82], [6.08, 8.01, 20.78], [6.08, 10.7, 21.71], [4.05, 7.33, 22.65], [4.05, 10.05, 23.65], [6.07, 6.59, 24.75], [6.08, 9.36, 25.51], [2.02, 10.26, 2.73], [2.02, 7.63, 3.65], [-0.0, 10.85, 4.52], [-0.0, 8.21, 5.42], [2.02, 11.58, 6.37], [2.02, 8.86, 7.37], [2.01, 6.16, 8.35], [-0.02, 9.58, 9.28], [0.0, 6.78, 10.13], [2.0, 10.18, 10.99], [2.0, 7.79, 12.31], [-0.02, 6.13, 12.45], [-0.03, 8.1, 16.5], [-0.09, 10.62, 17.35], [2.03, 7.31, 18.44], [2.03, 10.06, 19.4], [-0.0, 6.67, 20.28], [0.0, 9.36, 21.26], [-0.01, 12.05, 22.23], [2.03, 8.64, 23.18], [2.02, 11.42, 24.03], [-0.0, 8.05, 24.96], [4.05, 4.19, 2.73], [4.05, 1.56, 3.65], [2.02, 4.78, 4.52], [2.02, 2.13, 5.42], [4.04, 5.51, 6.41], [4.04, 2.79, 7.39], [4.05, 0.09, 8.34], [2.02, 3.48, 9.28], [2.01, 0.69, 10.08], [4.04, 4.07, 11.07], [4.05, 1.74, 12.42], [2.01, 0.11, 12.45], [2.02, 4.03, 15.18], [4.09, 5.66, 15.23], [1.99, 1.92, 16.64], [1.98, 4.63, 17.57], [4.05, 1.35, 18.38], [4.07, 3.97, 19.3], [2.02, 0.57, 20.28], [2.02, 3.27, 21.28], [2.03, 5.97, 22.26], [4.06, 2.56, 23.17], [4.05, 5.34, 24.02], [2.02, 1.97, 24.96], [6.07, 10.26, 2.73], [6.07, 7.63, 3.65], [4.04, 10.85, 4.52], [4.04, 8.2, 5.43], [6.06, 11.58, 6.4], [6.06, 8.86, 7.38], [6.05, 6.17, 8.33], [4.04, 9.58, 9.28], [4.03, 6.78, 10.16], [6.06, 10.15, 11.06], [6.04, 7.81, 12.38], [4.03, 6.15, 12.49], [2.8, 10.74, 15.38], [6.02, 11.72, 15.26], [4.07, 8.02, 16.58], [4.12, 10.65, 17.48], [6.1, 7.38, 18.39], [6.06, 10.06, 19.3], [4.08, 6.65, 20.27], [4.06, 9.36, 21.27], [4.06, 12.06, 22.24], [6.07, 8.64, 23.17], [6.07, 11.41, 24.03], [4.05, 8.05, 24.96], [0.56, 10.0, 15.31]]}, "notes_on_the_results": {"doubts": ["For P in place of Ni, with one Ni vacancy, at the boundary: its route along [11-4] passes a form with an atom on another element's site, and such routes weren't sought systematically.", "For P in place of Ni, with one Ni vacancy, in the perfect crystal: its route in any direction passes a form with an atom on another element's site, and such routes weren't sought systematically."]}, "run_times": ["search for forms and paths on the learned potential PET-MAD (167 atoms): 5,716 s on 16 vCPUs (AMD EPYC).", "r²SCAN relaxations of forms, paths and saddles in the DFT code, 12 runs (167 atoms): 11 to 125 s each on one H100.", "force constants on the learned potential PET-MAD, from which DFT's optimiser starts, 11 runs (167 atoms): 41 to 370 s each on 8 vCPUs (AMD EPYC, Intel Xeon).", "search for forms and paths on the learned potential PET-MAD, 12 runs (127 to 167 atoms): 3 to 1,282 s each on 8 vCPUs (AMD EPYC, Intel Xeon).", "r²SCAN single point, with a search for lower electronic states, in the DFT code, 22 runs (127 to 167 atoms): 32 to 59 s each on one H100.", "PBEsol stresses of the perfect crystal, for its lattice, in the DFT code (2 atoms): 5 s on 16 vCPUs (AMD EPYC).", "PBEsol single point, with a search for lower electronic states, in the DFT code, 8 runs (127 to 167 atoms): 17 to 23 s each on one H100.", "RPBE stresses of the perfect crystal, for its lattice, in the DFT code (2 atoms): 7 s on 16 vCPUs (AMD EPYC).", "RPBE single point, with a search for lower electronic states, in the DFT code, 9 runs (127 to 167 atoms): 17 to 27 s each on one H100.", "r²SCAN single point, with a search for lower electronic states, in the DFT code, 2 runs (128 to 168 atoms): 32 to 41 s each on one H200.", "PBEsol single point, with a search for lower electronic states, in the DFT code, 2 runs (128 to 168 atoms): 18 to 24 s each on one H200.", "RPBE single point, with a search for lower electronic states, in the DFT code (168 atoms): 26 s on one H200.", "r²SCAN relaxations of forms, paths and saddles in the DFT code, 7 runs (127 atoms): 178 to 525 s each on 8 vCPUs (AMD EPYC, Intel Xeon)."]}